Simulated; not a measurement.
{"material": "Fm-3m Al(110) on I4₁/a AgTcO₄(112)", "family": "metals on semiconductors and insulators", "design": {"substrate": "AgTcO4", "film": "Al", "fit": 1}, "method": "One abrupt interface between two stoichiometric slabs in vacuum, at 0 K, with the film strained to the substrate. Indices are on the axes of each space group's standard setting. Each crystal was relaxed beforehand in r²SCAN+rVV10 in VASP. The learned potential PET-MAD ranked its faces and endings, and with D3 chose the arrangement, and but for magnetic metals and some other magnets set the film's thinning and inner displacements and each slab's far face, which DFT holds as they are. r²SCAN+rVV10 in our DFT code (PAW, 480 eV, dipole correction) relaxed up to 6 Å on each side of the interface, and the same atoms of each slab alone, for up to three pairs of endings. The values are those of the pair with the highest work of separation less the cost of its two cuts, which is the potential's less what the bare slabs gain in DFT. Band edges are those of the unstrained bulk crystals in HSE06, plus any spin–orbit shift from r²SCAN in VASP, lined up by the atoms' potentials in each slab's middle, and followed to the interface along any field there.", "check_against_measurements": {"summary": "The barriers were compared with published measurements on 249 pairs, whatever face was measured and with a pair's two barriers related by its measured gap, and were 0.45 eV off for electrons and 0.53 for holes (root mean square), with the largest misses on wide gaps. Their differences between two substrates under one metal beat predicting none, though for electrons only narrowly without the gaps of over 5 eV, but those between two metals on one substrate didn't: they were 0.44 eV off against 0.38, though 70% of those measured at 0.2 eV or more had the right sign. The works were compared with those of 62 pairs, mostly from liquid drops on ceramics or glass and then raised by 28% (the median by which the solid metals' calculated surface energies exceed their liquids' measured surface tensions), and were 0.76 J/m² too high on average, most of all on nitrides, SiC and diamond, and their differences were worse than predicting none (1.04 against 0.54 J/m²). The dipole is unchecked. Where two metals' barriers were calculated to differ by 0.65 eV or more, the measured difference was typically a third of that, so a ranking of metals is the calculation's, and may not hold in real contacts. The 25 electron barriers that were calculated at 0.6 eV or less, with 1.5 eV or more for holes, were 0.5 eV too low on average. About a fifth of the library was added after this comparison: most of its magnets, ordered alloys and semimetals, every crystal of over 24 atoms, and those with Pr, Nd or a noble gas. Eleven electron barriers with those metals, seven of them Cr's, were then 0.77 eV off, or 0.43 without Cr on BN, which was 2.2 eV too low. Three more were stopped unfinished.", "properties": {"electron barrier": {"bar": "missed, with an error in a change of substrate of 0.63 eV, against a bar of 0.40 and 1.31 for predicting no change", "least_change_taken_as_resolved": "0.65 eV"}, "hole barrier": {"bar": "missed, with an error in a change of substrate of 0.80 eV, against a bar of 0.40 and 1.71 for predicting no change", "least_change_taken_as_resolved": "0.8 eV"}}, "failed": {"a barrier's change between two metals on one substrate": "an error of 0.44 eV, against a bar of 0.40 and 0.38 for predicting no change", "work of separation": "an error in a change of 1.04 J/m², against a bar of 0.45 and 0.54 for predicting no change"}}, "known_limit": "Against measurements of liquid metals on crystals with a gap, this method's works of separation did worse than predicting no change. They are those of ideal, clean faces, and can be many times the measured ones, above all on diamond, SiC and nitrides. Our DFT code often warns that a k-mesh, which is shifted off Γ, lacks the crystal's symmetry. For 107 bulk crystals with that warning, the HSE06 gaps were within 0.1 eV of VASP's. Its effect on the slabs is untested.", "warnings": ["Nothing tests how far the two crystals would react in time, or whether this interface could be grown. Other faces, endings or oxygen contents can give very different values."], "caution": "Some of these results are doubtful; see the notes after them.", "substrate": {"formula": "AgTcO4", "space_group": "I4_1/a", "lattice_lengths_A": [5.227, 5.227, 11.446], "face": "(112)", "cells_in_the_ending": 1, "outer_planes_before_relaxing": "O, O₂ at 1.0 Å, Ag₂Tc₂O at 1.6 Å, O at 1.9 Å (the cut goes through a plane of O₂, and leaves it partly filled, with O)", "on_the_relaxed_bare_face": "each element's outermost atom lies at a depth of 0.0 Å for O, 1.6 Å for Tc and 1.9 Å for Ag", "hse06_gap_eV": 2.52, "r2scan_rvv10_gap_without_spin_orbit_coupling_eV": 1.58, "spin_orbit_coupling_included": true, "bare_ionisation_energy_eV": 7.95, "bare_electron_affinity_eV": 5.43}, "film": {"formula": "Al", "space_group": "Fm-3m", "lattice_lengths_A": [3.978, 3.978, 3.978], "face": "(110)", "cells_in_the_ending": 1, "outer_planes_before_relaxing": "Al, Al at 1.4 Å, Al at 2.8 Å", "note": "The lattice lengths are the unstrained crystal's, and the bare levels the strained film's.", "bare_work_function_eV": 4.21}, "fit": "9 cells of Al(110) on 2 of AgTcO₄(112), with [1-11] along [11-1], in 100.7 Å² and 273 atoms; the film is strained by +1.1% and −1.1% in the plane and +0.2% along its normal", "values": {"electron_barrier_eV": 0.18, "hole_barrier_eV": 2.33, "work_of_separation_J_per_m2": 3.68, "shortest_distance_across_A": 1.74, "interface_dipole_eV": -1.4}, "standard_errors": {"electron_barrier_eV": 0.2, "hole_barrier_eV": 0.2, "interface_dipole_eV": 0.2}, "definitions": {"electron_barrier_eV": "The substrate's conduction edge less the Fermi level.", "hole_barrier_eV": "The Fermi level less the substrate's valence edge.", "work_of_separation_J_per_m2": "The energy to part the interface into two relaxed slabs, with the film still strained.", "shortest_distance_across_A": "The shortest distance between an atom of the substrate and one of the film.", "interface_dipole_eV": "How far joining raises the film's levels against the substrate's, from where a common vacuum level puts them.", "standard_errors": "Rough allowances for tied endings, a field in a slab, charge in r²SCAN's bands or a semimetal's gap on the k-mesh. They aren't statistical, and leave out the method's own error."}, "search": ["the learned potential PET-MAD, with D3's dispersion, relaxed 32 placings, and has a work of separation of 3.33 J/m² for this one", "AgTcO₄ ends, before relaxing and in one cell of its face, in O, O₂ at 1.0 Å, Ag₂Tc₂O at 1.6 Å, O at 1.9 Å (the cut goes through a plane of O₂, and leaves it partly filled, with O)"], "other_endings": [], "bonding": "shortest distance across 1.74 Å (Al–O, the film's atom first); contacts within 1.17 times their covalent radii and 0.7 Å of both atoms' shortest: Al–O 25.8 per nm² at 1.74–2.00 Å, Al–Ag 4.0 per nm² at 2.52–3.07 Å", "structure": {"cell_A": [[6.813, 0.0, 0.0], [0.0, 14.783, 0.0], [0.0, 0.0, 50.4]], "symbols": "O O O O Ag Ag Tc Tc O O O O O O O O Ag Ag Tc Tc O O O O O O O O Ag Ag Tc Tc O O O O O O O O Ag Ag Tc Tc O O O O O O O O Ag Ag Tc Tc O O O O O O O O Ag Ag Tc Tc O O O O O O O O Ag Ag Tc Tc O O O O O O O O Ag Ag Tc Tc O O O O O O O O Ag Ag Tc Tc O O O O O O O O Ag Ag Tc Tc O O O O O O O O Ag Ag Tc Tc O O O O O O O O Ag Ag Tc Tc O O O O O O O O Ag Ag Tc Tc O O O O O O O O Ag Ag Tc Tc O O O O O O O O Ag Ag Tc Tc O O O O O O O O Ag Ag Tc Tc O O O O Al Al Al Al Al Al Al Al Al Al Al Al Al Al Al Al Al Al Al Al Al Al Al Al Al Al Al Al Al Al Al Al Al Al Al Al Al Al Al Al Al Al Al Al Al Al Al Al Al Al Al Al Al Al Al Al Al Al Al Al Al Al Al Al Al Al Al Al Al Al Al Al Al Al Al Al Al Al Al Al Al", "substrate_atoms": 192, "positions_from_the_learned_potential_A": [[3.23, 5.63, 6.64], [0.08, 6.07, 7.48], [4.74, 0.39, 7.84], [0.51, 1.44, 8.03], [2.91, 1.67, 8.59], [6.54, 3.75, 8.55], [3.06, 5.36, 8.29], [6.34, 0.04, 8.35], [2.06, 3.94, 8.48], [4.61, 5.0, 8.98], [2.36, 6.74, 9.06], [5.07, 2.2, 9.9], [6.39, 7.06, 10.05], [2.18, 2.27, 10.8], [0.03, 4.05, 10.98], [2.59, 5.05, 11.32], [5.01, 5.56, 11.53], [1.6, 14.72, 11.5], [5.01, 1.83, 11.58], [1.59, 3.68, 11.62], [4.01, 0.43, 11.78], [6.57, 1.48, 12.23], [4.37, 3.2, 12.4], [0.26, 5.89, 13.04], [1.53, 3.34, 13.31], [4.22, 6.01, 13.91], [2.04, 0.35, 14.09], [4.6, 1.38, 14.5], [0.19, 1.85, 14.72], [3.6, 3.7, 14.72], [0.19, 5.54, 14.72], [3.6, 0.0, 14.72], [6.0, 4.16, 14.95], [1.76, 5.19, 15.36], [6.39, 6.93, 15.54], [2.26, 2.2, 16.14], [3.54, 7.04, 16.41], [6.23, 2.31, 17.01], [4.04, 4.05, 17.19], [6.61, 5.08, 17.6], [2.2, 5.54, 17.83], [5.61, 0.0, 17.83], [2.2, 1.85, 17.83], [5.61, 3.7, 17.83], [1.2, 0.46, 18.06], [3.76, 1.5, 18.47], [1.58, 3.23, 18.65], [4.26, 5.89, 19.25], [5.54, 3.34, 19.52], [1.42, 6.01, 20.11], [6.05, 0.35, 20.3], [1.8, 1.38, 20.7], [4.2, 1.85, 20.93], [0.8, 3.7, 20.93], [4.2, 5.54, 20.93], [0.8, 0.0, 20.93], [3.2, 4.16, 21.16], [5.77, 5.19, 21.57], [3.58, 6.93, 21.75], [6.27, 2.2, 22.35], [0.74, 7.04, 22.62], [3.42, 2.31, 23.22], [1.24, 4.05, 23.4], [3.8, 5.08, 23.81], [6.21, 5.54, 24.04], [2.8, 0.0, 24.04], [6.21, 1.85, 24.04], [2.8, 3.7, 24.04], [5.21, 0.46, 24.27], [0.96, 1.5, 24.68], [5.59, 3.23, 24.86], [1.46, 5.89, 25.46], [2.74, 3.34, 25.73], [5.79, 6.23, 26.64], [3.39, 0.52, 26.33], [5.81, 1.53, 27.2], [1.36, 1.97, 26.97], [5.4, 3.94, 27.19], [1.73, 5.69, 27.17], [4.7, 0.24, 27.39], [1.04, 4.22, 28.01], [3.4, 5.45, 27.46], [1.23, 7.07, 28.07], [3.63, 2.88, 28.21], [4.49, 7.38, 28.95], [1.32, 1.57, 30.08], [5.95, 3.36, 29.57], [0.79, 5.45, 30.64], [3.29, 6.23, 31.01], [5.16, 14.19, 31.45], [3.14, 2.3, 29.7], [0.81, 3.56, 30.01], [2.11, 0.07, 32.33], [4.13, 1.88, 31.36], [2.71, 3.82, 30.88], [0.22, 3.25, 32.03], [3.23, 13.02, 6.64], [0.08, 13.47, 7.48], [4.74, 7.79, 7.84], [0.51, 8.83, 8.03], [2.91, 9.06, 8.59], [6.54, 11.14, 8.55], [3.06, 12.75, 8.29], [6.34, 7.43, 8.35], [2.06, 11.34, 8.48], [4.61, 12.39, 8.98], [2.36, 14.13, 9.06], [5.07, 9.6, 9.9], [6.39, 14.45, 10.05], [2.18, 9.66, 10.8], [0.03, 11.44, 10.98], [2.59, 12.44, 11.32], [5.01, 12.96, 11.53], [1.6, 7.33, 11.5], [5.01, 9.22, 11.58], [1.59, 11.07, 11.62], [4.01, 7.82, 11.78], [6.57, 8.87, 12.23], [4.37, 10.59, 12.4], [0.26, 13.29, 13.04], [1.53, 10.74, 13.31], [4.22, 13.4, 13.91], [2.04, 7.74, 14.09], [4.6, 8.78, 14.5], [0.19, 9.24, 14.72], [3.6, 11.09, 14.72], [0.19, 12.94, 14.72], [3.6, 7.39, 14.72], [6.0, 11.55, 14.95], [1.76, 12.58, 15.36], [6.39, 14.32, 15.54], [2.26, 9.59, 16.14], [3.54, 14.43, 16.41], [6.23, 9.7, 17.01], [4.04, 11.44, 17.19], [6.61, 12.47, 17.6], [2.2, 12.94, 17.83], [5.61, 7.39, 17.83], [2.2, 9.24, 17.83], [5.61, 11.09, 17.83], [1.2, 7.86, 18.06], [3.76, 8.89, 18.47], [1.58, 10.62, 18.65], [4.26, 13.29, 19.25], [5.54, 10.74, 19.52], [1.42, 13.4, 20.11], [6.05, 7.74, 20.3], [1.8, 8.78, 20.7], [4.2, 9.24, 20.93], [0.8, 11.09, 20.93], [4.2, 12.94, 20.93], [0.8, 7.39, 20.93], [3.2, 11.55, 21.16], [5.77, 12.58, 21.57], [3.58, 14.32, 21.75], [6.27, 9.59, 22.35], [0.74, 14.43, 22.62], [3.42, 9.7, 23.22], [1.24, 11.44, 23.4], [3.8, 12.47, 23.81], [6.21, 12.94, 24.04], [2.8, 7.39, 24.04], [6.21, 9.24, 24.04], [2.8, 11.09, 24.04], [5.21, 7.86, 24.27], [0.96, 8.89, 24.68], [5.59, 10.62, 24.86], [1.46, 13.29, 25.46], [2.74, 10.74, 25.73], [5.58, 13.63, 26.91], [3.41, 7.87, 26.33], [5.82, 8.98, 27.14], [1.3, 9.24, 26.92], [4.93, 11.22, 27.21], [1.56, 13.18, 27.17], [4.83, 7.55, 27.25], [0.69, 11.77, 27.9], [3.22, 12.89, 27.67], [1.16, 14.68, 27.9], [2.97, 9.86, 28.36], [4.05, 0.37, 29.07], [0.44, 9.7, 29.99], [5.42, 11.64, 29.55], [0.55, 13.55, 30.38], [3.17, 12.73, 29.99], [6.31, 7.2, 30.22], [2.37, 9.97, 29.95], [0.57, 11.69, 29.87], [1.95, 8.27, 31.14], [4.07, 9.74, 31.12], [1.98, 10.1, 32.63], [6.53, 11.16, 31.94], [5.16, 11.83, 43.76], [5.16, 14.29, 42.44], [0.62, 0.33, 40.97], [5.16, 14.29, 39.6], [5.15, 11.83, 38.16], [5.15, 14.31, 36.76], [5.13, 11.81, 35.35], [5.29, 14.2, 34.01], [4.9, 11.28, 31.16], [0.62, 10.18, 43.76], [0.62, 12.65, 42.44], [2.89, 13.47, 40.97], [0.61, 12.65, 39.6], [0.61, 10.19, 38.16], [0.6, 12.67, 36.74], [0.59, 10.18, 35.42], [0.25, 12.15, 33.43], [0.52, 9.32, 31.84], [2.89, 13.47, 43.76], [2.89, 1.15, 42.44], [5.16, 1.97, 40.97], [2.89, 1.15, 39.6], [2.88, 13.47, 38.16], [2.93, 1.18, 36.73], [2.88, 13.49, 35.36], [2.82, 1.03, 33.74], [2.91, 13.26, 32.55], [5.16, 1.97, 43.76], [5.16, 4.43, 42.44], [0.62, 5.26, 40.97], [5.16, 4.44, 39.6], [5.15, 1.98, 38.16], [5.19, 4.41, 36.76], [5.19, 1.94, 35.09], [5.21, 4.5, 33.98], [5.71, 1.97, 32.21], [0.62, 0.33, 43.76], [0.62, 2.79, 42.44], [2.89, 3.61, 40.97], [0.61, 2.79, 39.6], [0.61, 0.33, 38.16], [0.6, 2.76, 36.75], [0.64, 0.35, 35.33], [0.82, 2.86, 33.9], [0.81, 0.28, 31.14], [2.89, 3.61, 43.76], [2.89, 6.08, 42.44], [5.16, 6.9, 40.97], [2.89, 6.08, 39.6], [2.88, 3.62, 38.16], [2.88, 6.05, 36.73], [2.96, 3.62, 35.39], [2.89, 6.06, 33.79], [3.26, 3.51, 32.58], [5.16, 6.9, 43.76], [5.16, 9.36, 42.44], [0.62, 10.18, 40.97], [5.16, 9.36, 39.6], [5.15, 6.9, 38.16], [5.14, 9.35, 36.82], [5.17, 6.85, 35.4], [5.19, 9.31, 34.11], [5.31, 6.98, 32.61], [0.62, 5.26, 43.76], [0.62, 7.72, 42.44], [2.89, 8.54, 40.97], [0.61, 7.72, 39.6], [0.61, 5.26, 38.16], [0.62, 7.7, 36.8], [0.66, 5.18, 35.34], [0.65, 7.62, 34.1], [0.54, 5.2, 32.38], [2.89, 8.54, 43.76], [2.89, 11.0, 42.44], [5.16, 11.83, 40.97], [2.89, 11.01, 39.6], [2.88, 8.55, 38.16], [2.88, 11.02, 36.75], [2.91, 8.49, 35.35], [2.76, 11.03, 33.96], [3.2, 8.72, 32.36]], "relaxed_positions_A": [[3.23, 5.63, 6.64], [0.08, 6.07, 7.48], [4.74, 0.39, 7.84], [0.51, 1.44, 8.03], [2.91, 1.67, 8.59], [6.54, 3.75, 8.55], [3.06, 5.36, 8.29], [6.34, 0.04, 8.35], [2.06, 3.94, 8.48], [4.61, 5.0, 8.98], [2.36, 6.74, 9.06], [5.07, 2.2, 9.9], [6.39, 7.06, 10.05], [2.18, 2.27, 10.8], [0.03, 4.05, 10.98], [2.59, 5.05, 11.32], [5.01, 5.56, 11.53], [1.6, 14.72, 11.5], [5.01, 1.83, 11.58], [1.59, 3.68, 11.62], [4.01, 0.43, 11.78], [6.57, 1.48, 12.23], [4.37, 3.2, 12.4], [0.26, 5.89, 13.04], [1.53, 3.34, 13.31], [4.22, 6.01, 13.91], [2.04, 0.35, 14.09], [4.6, 1.38, 14.5], [0.19, 1.85, 14.72], [3.6, 3.7, 14.72], [0.19, 5.54, 14.72], [3.6, 0.0, 14.72], [6.0, 4.16, 14.95], [1.76, 5.19, 15.36], [6.39, 6.93, 15.54], [2.26, 2.2, 16.14], [3.54, 7.04, 16.41], [6.23, 2.31, 17.01], [4.04, 4.05, 17.19], [6.61, 5.08, 17.6], [2.2, 5.54, 17.83], [5.61, 0.0, 17.83], [2.2, 1.85, 17.83], [5.61, 3.7, 17.83], [1.2, 0.46, 18.06], [3.76, 1.5, 18.47], [1.58, 3.23, 18.65], [4.26, 5.89, 19.25], [5.54, 3.34, 19.52], [1.42, 6.01, 20.11], [6.05, 0.35, 20.3], [1.8, 1.38, 20.7], [4.2, 1.85, 20.93], [0.8, 3.7, 20.93], [4.2, 5.54, 20.93], [0.8, 0.0, 20.93], [3.2, 4.16, 21.16], [5.77, 5.19, 21.57], [3.58, 6.93, 21.75], [6.27, 2.2, 22.35], [0.74, 7.04, 22.62], [3.42, 2.31, 23.22], [1.24, 4.05, 23.4], [3.8, 5.08, 23.81], [6.21, 5.54, 24.04], [2.8, 0.0, 24.04], [6.21, 1.85, 24.04], [2.8, 3.7, 24.04], [5.21, 0.46, 24.27], [0.96, 1.5, 24.68], [5.59, 3.23, 24.86], [1.46, 5.89, 25.46], [2.74, 3.34, 25.73], [5.6, 6.06, 26.56], [3.36, 0.43, 26.28], [5.88, 1.55, 26.86], [1.43, 1.96, 27.07], [5.0, 3.88, 27.05], [1.53, 5.58, 27.21], [4.85, 0.2, 27.14], [0.73, 4.15, 28.0], [3.15, 5.38, 27.73], [0.95, 6.99, 28.06], [3.49, 2.57, 28.06], [4.51, 7.36, 28.87], [1.83, 1.57, 30.0], [5.69, 2.72, 29.93], [0.63, 5.14, 30.67], [3.53, 6.13, 30.79], [5.78, 14.07, 31.72], [3.75, 2.12, 29.72], [0.78, 3.37, 29.97], [2.4, -0.01, 32.26], [4.14, 2.1, 32.03], [2.89, 3.78, 30.48], [0.34, 2.99, 32.14], [3.23, 13.02, 6.64], [0.08, 13.47, 7.48], [4.74, 7.79, 7.84], [0.51, 8.83, 8.03], [2.91, 9.06, 8.59], [6.54, 11.14, 8.55], [3.06, 12.75, 8.29], [6.34, 7.43, 8.35], [2.06, 11.34, 8.48], [4.61, 12.39, 8.98], [2.36, 14.13, 9.06], [5.07, 9.6, 9.9], [6.39, 14.45, 10.05], [2.18, 9.66, 10.8], [0.03, 11.44, 10.98], [2.59, 12.44, 11.32], [5.01, 12.96, 11.53], [1.6, 7.33, 11.5], [5.01, 9.22, 11.58], [1.59, 11.07, 11.62], [4.01, 7.82, 11.78], [6.57, 8.87, 12.23], [4.37, 10.59, 12.4], [0.26, 13.29, 13.04], [1.53, 10.74, 13.31], [4.22, 13.4, 13.91], [2.04, 7.74, 14.09], [4.6, 8.78, 14.5], [0.19, 9.24, 14.72], [3.6, 11.09, 14.72], [0.19, 12.94, 14.72], [3.6, 7.39, 14.72], [6.0, 11.55, 14.95], [1.76, 12.58, 15.36], [6.39, 14.32, 15.54], [2.26, 9.59, 16.14], [3.54, 14.43, 16.41], [6.23, 9.7, 17.01], [4.04, 11.44, 17.19], [6.61, 12.47, 17.6], [2.2, 12.94, 17.83], [5.61, 7.39, 17.83], [2.2, 9.24, 17.83], [5.61, 11.09, 17.83], [1.2, 7.86, 18.06], [3.76, 8.89, 18.47], [1.58, 10.62, 18.65], [4.26, 13.29, 19.25], [5.54, 10.74, 19.52], [1.42, 13.4, 20.11], [6.05, 7.74, 20.3], [1.8, 8.78, 20.7], [4.2, 9.24, 20.93], [0.8, 11.09, 20.93], [4.2, 12.94, 20.93], [0.8, 7.39, 20.93], [3.2, 11.55, 21.16], [5.77, 12.58, 21.57], [3.58, 14.32, 21.75], [6.27, 9.59, 22.35], [0.74, 14.43, 22.62], [3.42, 9.7, 23.22], [1.24, 11.44, 23.4], [3.8, 12.47, 23.81], [6.21, 12.94, 24.04], [2.8, 7.39, 24.04], [6.21, 9.24, 24.04], [2.8, 11.09, 24.04], [5.21, 7.86, 24.27], [0.96, 8.89, 24.68], [5.59, 10.62, 24.86], [1.46, 13.29, 25.46], [2.74, 10.74, 25.73], [5.66, 13.53, 26.66], [3.35, 7.79, 26.32], [5.85, 8.88, 26.97], [1.32, 9.17, 26.99], [4.98, 11.19, 27.17], [1.68, 13.22, 27.17], [4.81, 7.5, 27.17], [0.92, 11.78, 27.88], [3.33, 12.96, 27.71], [1.06, 14.64, 27.91], [3.16, 9.85, 28.16], [4.49, 0.32, 28.9], [0.36, 9.36, 29.95], [5.7, 11.58, 29.4], [1.33, 13.24, 30.29], [3.78, 13.2, 30.01], [6.32, 7.07, 30.27], [2.32, 9.63, 29.65], [0.79, 11.41, 29.83], [2.09, 8.14, 31.06], [3.97, 9.79, 30.87], [2.05, 9.87, 32.77], [6.57, 10.94, 31.88], [5.16, 11.7, 43.83], [5.16, 14.16, 42.51], [0.62, 0.2, 41.04], [5.16, 14.16, 39.67], [5.16, 11.7, 38.23], [5.18, 14.18, 36.86], [5.08, 11.67, 35.4], [5.3, 14.12, 34.19], [4.99, 11.2, 30.94], [0.62, 10.05, 43.83], [0.62, 12.52, 42.51], [2.89, 13.34, 41.04], [0.62, 12.52, 39.67], [0.61, 10.06, 38.23], [0.59, 12.55, 36.79], [0.54, 10.08, 35.46], [0.09, 11.98, 33.4], [0.63, 9.18, 31.81], [2.89, 13.34, 43.83], [2.89, 1.02, 42.51], [5.16, 1.84, 41.04], [2.89, 1.02, 39.67], [2.89, 13.34, 38.23], [2.95, 1.06, 36.79], [2.91, 13.41, 35.4], [3.24, 1.14, 33.39], [3.27, 13.2, 32.55], [5.16, 1.84, 43.83], [5.16, 4.3, 42.51], [0.62, 5.13, 41.04], [5.16, 4.31, 39.67], [5.16, 1.85, 38.23], [5.16, 4.3, 36.84], [5.23, 1.84, 35.31], [5.2, 4.4, 34.11], [5.88, 1.83, 31.49], [0.62, 0.2, 43.83], [0.62, 2.66, 42.51], [2.89, 3.48, 41.04], [0.62, 2.66, 39.67], [0.61, 0.2, 38.23], [0.65, 2.65, 36.81], [0.74, 0.26, 35.34], [0.76, 2.59, 33.93], [1.28, 0.11, 30.85], [2.89, 3.48, 43.83], [2.89, 5.95, 42.51], [5.16, 6.77, 41.04], [2.89, 5.95, 39.67], [2.89, 3.49, 38.23], [2.87, 5.91, 36.78], [2.94, 3.4, 35.23], [2.81, 5.96, 33.77], [3.37, 3.8, 32.21], [5.16, 6.77, 43.83], [5.16, 9.23, 42.51], [0.62, 10.05, 41.04], [5.16, 9.23, 39.67], [5.16, 6.77, 38.23], [5.13, 9.23, 36.87], [5.14, 6.76, 35.42], [5.18, 9.21, 34.11], [5.25, 6.82, 32.64], [0.62, 5.13, 43.83], [0.62, 7.59, 42.51], [2.89, 8.41, 41.04], [0.62, 7.59, 39.67], [0.61, 5.13, 38.23], [0.6, 7.57, 36.85], [0.68, 5.04, 35.36], [0.6, 7.54, 34.08], [0.51, 4.96, 32.43], [2.89, 8.41, 43.83], [2.89, 10.87, 42.51], [5.16, 11.7, 41.04], [2.89, 10.88, 39.67], [2.89, 8.42, 38.23], [2.85, 10.9, 36.78], [2.86, 8.37, 35.42], [2.67, 11.02, 33.98], [3.36, 8.73, 32.19]], "largest_force_eV_per_A": 0.065}, "notes_on_the_results": {"warnings": ["AgTcO₄'s bare levels, and so the dipole, are those of its partly filled plane, and may be far from a real surface's. So may the line-up, where the crystals hardly bond.", "The Fermi level has reached r²SCAN's own conduction band, whose carriers hold it back, so the barriers are less sure. The edges are read just behind the relaxed atoms.", "The joined cell has rearranged, moving an atom of O in AgTcO₄ by 2.0 Å and an atom of Al in Al by 1.9 Å, and another search could end elsewhere.", "The crystals have begun to react or mix, and the values include that. These atoms have lost at least half of their shortest bonds to their own crystal, and are bonded to the other: 1 Ag of AgTcO₄ (from O to Al), 5 O of AgTcO₄ (from Tc to Al) and 1 Al of Al (from Al to O)."]}, "run_times": ["structure search with the learned potential PET-MAD and D3 (273 atoms): 1,853 s on 16 vCPUs (AMD EPYC).", "r²SCAN+rVV10 potentials and edges of a bulk crystal in our DFT code (12 atoms): 7 s on 16 vCPUs (AMD EPYC).", "HSE06 band edges of a bulk crystal in our DFT code (12 atoms): 22 s on 16 vCPUs (Intel Xeon).", "r²SCAN+rVV10 relaxation of a slab in our DFT code, 4 runs (81 to 273 atoms): 59 to 3,908 s each on 16 vCPUs (AMD EPYC).", "r²SCAN+rVV10 single point of a slab in our DFT code (273 atoms): 381 s on 60 vCPUs (AMD EPYC).", "r²SCAN+rVV10 single point of a slab in our DFT code, 2 runs (81 to 192 atoms): 52 to 187 s each on 16 vCPUs (AMD EPYC)."]}